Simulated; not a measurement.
{"series": "Ordered monolayers: R–PO(OH)₂ → RPO₃H* + H*; bare Cu₂O(111); 2.15 molecules per nm²", "what_changes": "the tail", "about": "These values are gathered from the members' own records, and the series may have further members that aren't given here. A pair of members is compared in the methods that have both. The methods disagree on it if two put it in opposite orders, each by more than any stated margin, and it's otherwise too close to tell if one is within that margin. Signs are counted likewise. A percentage is null where the mean size is within the margin. Agreement between methods doesn't show that they're right.", "quantities": [{"quantity": "the energy of the equation, per molecule, in eV", "methods_and_checks": ["Plane-wave PAW DFT in VASP 6.6.1, at 0 K with no vibrations. rev-vdW-DF2 relaxed the structures, and r²SCAN+rVV10, optB88-vdW and BEEF-vdW are single points on those. These calculations missed our marks against measured monolayers, as their changes of work function are off by 69 to 87%, mostly too negative, and their energies are unchecked. A second, harder search of 55 random layers found a packing over 0.1 eV lower for 3 of them, by up to 0.3 eV (16%). It moved their changes of work function, which depend strongly on the packing, by about 0.14 eV (12%) on average, and by up to 1.6 eV."], "members": [{"member": "R = 1H,1H,2H,2H-perfluorohexyl", "note": "A proton has passed between the cell's heads, which hold 0 and 2 acidic H, so the equation gives only their average form. Protons have made water of 1 of the face's own O in each cell, which stays in the layer. One of the face's O has moved by 3.6 Å under the layer, and the values include that change of the face.", "rev-vdW-DF2": -2.66, "r²SCAN+rVV10": -3.01, "optB88-vdW": -2.98, "BEEF-vdW": -2.28}, {"member": "R = pentafluorophenyl", "note": "A proton has passed between the cell's heads, which hold 0 and 2 acidic H, so the equation gives only their average form. Protons have made water of 1 of the face's own O in each cell, which stays in the layer. One of the face's O has moved by 4.0 Å under the layer, and the values include that change of the face.", "rev-vdW-DF2": -2.54, "r²SCAN+rVV10": -2.84, "optB88-vdW": -2.73, "BEEF-vdW": -2.13}, {"member": "R = 1H,1H,2H,2H-perfluorodecyl", "note": "A proton has passed between the cell's heads, which hold 0 and 2 acidic H, so the equation gives only their average form. Protons have made water of 1 of the face's own O in each cell, which stays in the layer. One of the face's O has moved by 3.7 Å under the layer, and the values include that change of the face.", "rev-vdW-DF2": -2.82, "r²SCAN+rVV10": -3.22, "optB88-vdW": -3.32, "BEEF-vdW": -2.58}, {"member": "R = 12,12,12-trifluorododecyl", "note": "A proton has passed between the cell's heads, which hold 0 and 2 acidic H, so the equation gives only their average form. Protons have made water of 1 of the face's own O in each cell, which stays in the layer. One of the face's O has moved by 3.6 Å under the layer, and the values include that change of the face.", "rev-vdW-DF2": -3.09, "r²SCAN+rVV10": -3.4, "optB88-vdW": -3.56, "BEEF-vdW": -2.56}], "agreement": {"margin": 0.1, "all methods": {"on_each_member's_sign": {"agree": 4, "disagree": 0}, "on_each_pair's_order": {"agree": 5, "disagree": 0, "too_close_to_tell": 1}}, "r²SCAN+rVV10 against rev-vdW-DF2": {"on_each_member's_sign": {"agree": 4, "disagree": 0}, "on_each_pair's_order": {"agree": 6, "disagree": 0}, "mean_difference": -0.34, "mean_absolute_difference_as_percent_of_the_mean_size": 12.2, "mean_absolute_difference_in_changes_between_members_as_percent_of_their_mean_size": 18.8}, "optB88-vdW against rev-vdW-DF2": {"on_each_member's_sign": {"agree": 4, "disagree": 0}, "on_each_pair's_order": {"agree": 6, "disagree": 0}, "mean_difference": -0.37, "mean_absolute_difference_as_percent_of_the_mean_size": 13.3, "mean_absolute_difference_in_changes_between_members_as_percent_of_their_mean_size": 59.7}, "BEEF-vdW against rev-vdW-DF2": {"on_each_member's_sign": {"agree": 4, "disagree": 0}, "on_each_pair's_order": {"agree": 5, "disagree": 0, "too_close_to_tell": 1}, "mean_difference": 0.39, "mean_absolute_difference_as_percent_of_the_mean_size": 14.0, "mean_absolute_difference_in_changes_between_members_as_percent_of_their_mean_size": 49.7}}}, {"quantity": "the change of work function, in eV", "methods_and_checks": ["Plane-wave PAW DFT in VASP 6.6.1, at 0 K with no vibrations. rev-vdW-DF2 relaxed the structures, and r²SCAN+rVV10, optB88-vdW and BEEF-vdW are single points on those. These calculations missed our marks against measured monolayers, as their changes of work function are off by 69 to 87%, mostly too negative, and their energies are unchecked. A second, harder search of 55 random layers found a packing over 0.1 eV lower for 3 of them, by up to 0.3 eV (16%). It moved their changes of work function, which depend strongly on the packing, by about 0.14 eV (12%) on average, and by up to 1.6 eV."], "members": [{"member": "R = 1H,1H,2H,2H-perfluorohexyl", "note": "A proton has passed between the cell's heads, which hold 0 and 2 acidic H, so the equation gives only their average form. Protons have made water of 1 of the face's own O in each cell, which stays in the layer. One of the face's O has moved by 3.6 Å under the layer, and the values include that change of the face.", "rev-vdW-DF2": 0.02, "r²SCAN+rVV10": 0.05, "optB88-vdW": 0.03, "BEEF-vdW": 0.14}, {"member": "R = pentafluorophenyl", "note": "A proton has passed between the cell's heads, which hold 0 and 2 acidic H, so the equation gives only their average form. Protons have made water of 1 of the face's own O in each cell, which stays in the layer. One of the face's O has moved by 4.0 Å under the layer, and the values include that change of the face.", "rev-vdW-DF2": 0.62, "r²SCAN+rVV10": 0.62, "optB88-vdW": 0.63, "BEEF-vdW": 0.76}, {"member": "R = 1H,1H,2H,2H-perfluorodecyl", "note": "A proton has passed between the cell's heads, which hold 0 and 2 acidic H, so the equation gives only their average form. Protons have made water of 1 of the face's own O in each cell, which stays in the layer. One of the face's O has moved by 3.7 Å under the layer, and the values include that change of the face.", "rev-vdW-DF2": 0.33, "r²SCAN+rVV10": 0.36, "optB88-vdW": 0.34, "BEEF-vdW": 0.45}, {"member": "R = 12,12,12-trifluorododecyl", "note": "A proton has passed between the cell's heads, which hold 0 and 2 acidic H, so the equation gives only their average form. Protons have made water of 1 of the face's own O in each cell, which stays in the layer. One of the face's O has moved by 3.6 Å under the layer, and the values include that change of the face.", "rev-vdW-DF2": -0.09, "r²SCAN+rVV10": -0.06, "optB88-vdW": -0.09, "BEEF-vdW": 0.02}], "agreement": {"margin": 0.3, "all methods": {"on_each_member's_sign": {"agree": 2, "disagree": 0, "too_close_to_tell": 2}, "on_each_pair's_order": {"agree": 4, "disagree": 0, "too_close_to_tell": 2}}, "r²SCAN+rVV10 against rev-vdW-DF2": {"on_each_member's_sign": {"agree": 2, "disagree": 0, "too_close_to_tell": 2}, "on_each_pair's_order": {"agree": 4, "disagree": 0, "too_close_to_tell": 2}, "mean_difference": 0.0225, "mean_absolute_difference_as_percent_of_the_mean_size": null, "mean_absolute_difference_in_changes_between_members_as_percent_of_their_mean_size": 3.7}, "optB88-vdW against rev-vdW-DF2": {"on_each_member's_sign": {"agree": 2, "disagree": 0, "too_close_to_tell": 2}, "on_each_pair's_order": {"agree": 4, "disagree": 0, "too_close_to_tell": 2}, "mean_difference": 0.0075, "mean_absolute_difference_as_percent_of_the_mean_size": null, "mean_absolute_difference_in_changes_between_members_as_percent_of_their_mean_size": 1.2}, "BEEF-vdW against rev-vdW-DF2": {"on_each_member's_sign": {"agree": 2, "disagree": 0, "too_close_to_tell": 2}, "on_each_pair's_order": {"agree": 4, "disagree": 0, "too_close_to_tell": 2}, "mean_difference": 0.122, "mean_absolute_difference_as_percent_of_the_mean_size": null, "mean_absolute_difference_in_changes_between_members_as_percent_of_their_mean_size": 3.7}}}]}